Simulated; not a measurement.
{"material": "F-43m AlP(110) on Pnma SrSnO₃(010)", "family": "junctions of semiconductors and insulators", "design": {"substrate": "SrSnO3", "film": "AlP", "fit": 1}, "method": "One abrupt interface between two stoichiometric slabs in vacuum, at 0 K, with the film strained to the substrate. Indices are on the axes of each space group's standard setting. Each crystal was relaxed beforehand in r²SCAN+rVV10 in VASP. The learned potential PET-MAD ranked its faces and endings, and with D3 chose the arrangement, and but for magnetic metals and some other magnets set the film's thinning and inner displacements and each slab's far face, which DFT holds as they are. r²SCAN+rVV10 in our DFT code (PAW, 480 eV, dipole correction) relaxed up to 6 Å on each side of the interface, and the same atoms of each slab alone, for up to three pairs of endings. The values are those of the pair with the highest work of separation less the cost of its two cuts, which is the potential's less what the bare slabs gain in DFT. Band edges are those of the unstrained bulk crystals in HSE06, plus any spin–orbit shift from r²SCAN in VASP, lined up by the atoms' potentials in each slab's middle, and followed to the interface along any field there.", "check_against_measurements": {"summary": "The valence offsets were compared with published measurements on 103 pairs, whatever face was measured, and the conduction offsets on 40, many of them derived from measured gaps. They were 0.91 and 0.93 eV off (root mean square). Half of the valence offsets were within 0.38 eV, but 19 missed by over 1 eV, and the worst by 3.9 eV. Sorted afterwards, those with a face that is said to be made neutral by a partly filled plane, or with a warning of a field, did no better than predicting no change, and those with a gap of over 6 eV were about 1.2 eV off. The work and the dipole are unchecked. About a fifth of the library was added after this comparison: most of its magnets, ordered alloys and semimetals, every crystal of over 24 atoms, and those with Pr, Nd or a noble gas.", "properties": {"valence offset": {"bar": "missed, with a mean error in a change of 0.92 eV, against a bar of 0.35 and 1.76 for predicting no change", "least_change_taken_as_resolved": "0.95 eV"}, "conduction offset": {"bar": "missed, with a mean error in a change of 0.70 eV, against a bar of 0.35 and 1.42 for predicting no change", "least_change_taken_as_resolved": "0.95 eV"}}}, "known_limit": "Our DFT code often warns that a k-mesh, which is shifted off Γ, lacks the crystal's symmetry. For 107 bulk crystals with that warning, the HSE06 gaps were within 0.1 eV of VASP's. Its effect on the slabs is untested.", "warnings": ["Nothing tests how far the two crystals would react in time, or whether this interface could be grown. Other faces, endings or oxygen contents can give very different values."], "substrate": {"formula": "SrSnO3", "space_group": "Pnma", "lattice_lengths_A": [5.719, 8.081, 5.718], "face": "(010)", "cells_in_the_ending": 1, "outer_planes_before_relaxing": "Sn₂O₂, O₂ at 0.6 Å, Sr₂O₂ at 2.3 Å", "on_the_relaxed_bare_face": "each element's outermost atom lies at a depth of 0.0 Å for O, 0.3 Å for Sn and 2.2 Å for Sr", "hse06_gap_eV": 3.57, "r2scan_rvv10_gap_without_spin_orbit_coupling_eV": 2.65, "spin_orbit_coupling_included": true, "bare_ionisation_energy_eV": 7.12, "bare_electron_affinity_eV": 3.55}, "film": {"formula": "AlP", "space_group": "F-43m", "lattice_lengths_A": [5.464, 5.464, 5.464], "face": "(110)", "cells_in_the_ending": 1, "outer_planes_before_relaxing": "AlP, AlP at 1.9 Å", "on_the_relaxed_bare_face": "each element's outermost atom lies at a depth of 0.0 Å for P and 0.6 Å for Al", "note": "The lattice lengths are the unstrained crystal's, and the bare levels the strained film's.", "hse06_gap_eV": 2.27, "r2scan_rvv10_gap_without_spin_orbit_coupling_eV": 1.86, "spin_orbit_coupling_included": false, "bare_ionisation_energy_eV": 6.39, "bare_electron_affinity_eV": 4.13}, "fit": "3 cells of AlP(110) on 2 of SrSnO₃(010), with [001] along [001], in 65.4 Å² and 160 atoms; the film is strained by +4.7% and −1.3% in the plane and −1.3% along its normal", "values": {"valence_offset_eV": 2.29, "conduction_offset_eV": 0.98, "work_of_separation_J_per_m2": 1.87, "shortest_distance_across_A": 1.8, "interface_dipole_eV": 1.56, "alignment": "staggered (type II), with the lower conduction edge in SrSnO₃ and the higher valence edge in AlP"}, "standard_errors": {}, "definitions": {"valence_offset_eV": "The film's valence edge less the substrate's.", "conduction_offset_eV": "The film's conduction edge less the substrate's.", "work_of_separation_J_per_m2": "The energy to part the interface into two relaxed slabs, with the film still strained.", "shortest_distance_across_A": "The shortest distance between an atom of the substrate and one of the film.", "interface_dipole_eV": "How far joining raises the film's levels against the substrate's, from where a common vacuum level puts them."}, "search": ["the learned potential PET-MAD, with D3's dispersion, relaxed 32 placings of 2 pairs of endings, and has a work of separation of 1.87 J/m² for this one", "SrSnO₃ ends, before relaxing and in one cell of its face, in Sn₂O₂, O₂ at 0.6 Å, Sr₂O₂ at 2.3 Å", "AlP ends, before relaxing and in one cell of its face, in AlP, AlP at 1.9 Å"], "other_endings": ["in the same DFT with SrSnO₃ ending in Sr₂O₂, Sn₂O₂ at 1.9 Å, O₂ at 2.3 Å, which ranks 0.96 J/m² behind: valence offset +2.34 eV, conduction offset +1.03 eV, dipole +3.38 eV and work of separation 0.92 J/m², with a bare ionisation energy of 5.35 eV for SrSnO₃ and Al–O nearest across (its joined cell's furthest atom, of Al, moved 1.04 Å; less sure, for a field in a slab)"], "bonding": "shortest distance across 1.80 Å (Al–O, the film's atom first); contacts within 1.17 times their covalent radii and 0.7 Å of both atoms' shortest: Al–O 6.1 per nm² at 1.80–1.92 Å, P–Sn 4.6 per nm² at 2.53–2.76 Å", "structure": {"cell_A": [[5.718, 0.0, 0.0], [0.0, 11.438, 0.0], [0.0, 0.0, 51.2]], "symbols": "Sr Sr O O O O Sn Sn O O Sr Sr O O O O Sn Sn O O Sr Sr O O O O Sn Sn O O Sr Sr O O O O Sn Sn O O Sr Sr O O O O Sn Sn O O Sr Sr O O O O Sn Sn O O Sr Sr O O O O Sn Sn O O Sr Sr O O O O Sn Sn O O Sr Sr O O O O Sn Sn O O Sr Sr O O O O Sn Sn O O Al P Al P Al P Al P Al P Al P Al P Al P Al P Al P Al P Al P Al P Al P Al P Al P Al P Al P Al P Al P Al P Al P Al P Al P Al P Al P Al P Al P Al P Al P", "substrate_atoms": 100, "positions_from_the_learned_potential_A": [[2.77, 5.52, 6.95], [0.09, 2.67, 6.95], [2.56, 2.95, 6.78], [0.3, 0.09, 6.78], [4.04, 1.17, 8.58], [4.54, 4.03, 8.57], [2.87, 2.85, 8.79], [5.71, 11.42, 8.79], [1.67, 4.52, 9.07], [1.19, 1.66, 9.07], [2.84, 0.16, 10.85], [0.02, 3.02, 10.85], [3.23, 2.78, 10.82], [5.35, 5.64, 10.82], [1.24, 1.62, 12.56], [1.62, 4.47, 12.56], [0.0, 0.0, 12.84], [2.86, 2.86, 12.84], [4.48, 4.1, 13.12], [4.1, 1.24, 13.12], [2.89, 5.57, 14.86], [5.69, 2.71, 14.86], [2.48, 2.93, 14.86], [0.38, 0.07, 14.86], [4.1, 1.24, 16.6], [4.48, 4.1, 16.6], [2.86, 2.86, 16.88], [0.0, 0.0, 16.88], [1.62, 4.47, 17.16], [1.24, 1.62, 17.16], [2.83, 0.15, 18.9], [0.03, 3.01, 18.9], [3.24, 2.79, 18.9], [5.34, 5.65, 18.9], [1.28, 1.59, 20.68], [1.61, 4.45, 20.68], [0.01, 0.01, 20.92], [2.86, 2.86, 20.95], [4.45, 4.13, 21.23], [4.17, 1.31, 21.22], [2.89, 5.51, 22.86], [5.69, 2.75, 22.95], [2.42, 2.88, 23.08], [0.49, 0.05, 23.01], [4.27, 1.34, 24.47], [4.35, 4.27, 24.46], [3.02, 2.83, 25.13], [5.61, 11.32, 24.95], [1.52, 4.36, 25.67], [1.48, 1.38, 25.67], [2.77, 11.24, 6.95], [0.09, 8.39, 6.95], [2.56, 8.66, 6.78], [0.3, 5.81, 6.78], [4.04, 6.89, 8.58], [4.54, 9.75, 8.57], [2.87, 8.56, 8.79], [5.71, 5.71, 8.79], [1.67, 10.24, 9.07], [1.19, 7.38, 9.07], [2.84, 5.88, 10.85], [0.02, 8.74, 10.85], [3.23, 8.5, 10.82], [5.35, 11.35, 10.82], [1.24, 7.33, 12.56], [1.62, 10.19, 12.56], [0.0, 5.72, 12.84], [2.86, 8.58, 12.84], [4.48, 9.82, 13.12], [4.1, 6.96, 13.12], [2.89, 11.29, 14.86], [5.69, 8.43, 14.86], [2.48, 8.65, 14.86], [0.38, 5.79, 14.86], [4.1, 6.96, 16.6], [4.48, 9.82, 16.6], [2.86, 8.58, 16.88], [0.0, 5.72, 16.88], [1.62, 10.19, 17.16], [1.24, 7.33, 17.16], [2.83, 5.87, 18.9], [0.03, 8.73, 18.9], [3.24, 8.51, 18.9], [5.34, 11.37, 18.9], [1.25, 7.31, 20.62], [1.57, 10.18, 20.58], [0.0, 5.72, 20.92], [2.84, 8.6, 20.88], [4.43, 9.89, 21.16], [4.12, 6.99, 21.19], [2.91, 11.41, 22.86], [5.66, 8.45, 22.75], [2.32, 8.74, 22.83], [0.47, 5.78, 23.0], [4.16, 7.11, 24.27], [4.35, 9.88, 24.27], [2.91, 8.57, 24.71], [5.57, 5.81, 24.95], [1.6, 9.87, 25.57], [1.35, 7.4, 25.37], [3.22, 2.83, 43.82], [2.08, 0.92, 44.42], [0.77, 0.93, 42.45], [5.06, 2.83, 42.37], [3.62, 2.84, 40.46], [2.18, 0.93, 40.49], [0.77, 0.93, 38.57], [5.06, 2.83, 38.57], [3.63, 2.83, 36.67], [2.2, 0.93, 36.67], [0.77, 0.93, 34.76], [5.06, 2.83, 34.76], [3.63, 2.83, 32.85], [2.2, 0.93, 32.85], [0.74, 0.89, 30.98], [5.11, 2.84, 31.06], [3.63, 2.84, 29.25], [2.21, 0.98, 29.16], [0.78, 1.18, 27.32], [4.82, 2.85, 27.31], [3.22, 6.65, 43.82], [2.08, 4.74, 44.42], [0.77, 4.74, 42.45], [5.06, 6.65, 42.37], [3.62, 6.65, 40.46], [2.18, 4.74, 40.49], [0.77, 4.74, 38.57], [5.06, 6.65, 38.57], [3.63, 6.65, 36.67], [2.2, 4.74, 36.67], [0.77, 4.74, 34.76], [5.06, 6.65, 34.76], [3.63, 6.65, 32.85], [2.2, 4.74, 32.85], [0.74, 4.78, 30.98], [5.03, 6.67, 30.92], [3.58, 6.61, 28.99], [2.21, 4.69, 29.16], [0.79, 4.52, 27.31], [5.26, 6.56, 27.35], [3.22, 10.46, 43.82], [2.08, 8.55, 44.42], [0.77, 8.55, 42.45], [5.06, 10.46, 42.37], [3.62, 10.46, 40.46], [2.18, 8.55, 40.49], [0.77, 8.55, 38.57], [5.06, 10.46, 38.57], [3.63, 10.46, 36.67], [2.2, 8.55, 36.67], [0.77, 8.55, 34.76], [5.06, 10.46, 34.76], [3.63, 10.46, 32.85], [2.2, 8.55, 32.85], [0.8, 8.55, 30.84], [5.03, 10.43, 30.92], [3.57, 10.49, 28.98], [2.22, 8.55, 28.86], [0.85, 8.59, 26.77], [5.25, 10.58, 27.34]], "relaxed_positions_A": [[2.77, 5.52, 6.95], [0.09, 2.67, 6.95], [2.56, 2.95, 6.78], [0.3, 0.09, 6.78], [4.04, 1.17, 8.58], [4.54, 4.03, 8.57], [2.87, 2.85, 8.79], [5.71, 11.42, 8.79], [1.67, 4.52, 9.07], [1.19, 1.66, 9.07], [2.84, 0.16, 10.85], [0.02, 3.02, 10.85], [3.23, 2.78, 10.82], [5.35, 5.64, 10.82], [1.24, 1.62, 12.56], [1.62, 4.47, 12.56], [0.0, 0.0, 12.84], [2.86, 2.86, 12.84], [4.48, 4.1, 13.12], [4.1, 1.24, 13.12], [2.89, 5.57, 14.86], [5.69, 2.71, 14.86], [2.48, 2.93, 14.86], [0.38, 0.07, 14.86], [4.1, 1.24, 16.6], [4.48, 4.1, 16.6], [2.86, 2.86, 16.88], [0.0, 0.0, 16.88], [1.62, 4.47, 17.16], [1.24, 1.62, 17.16], [2.83, 0.15, 18.9], [0.03, 3.01, 18.9], [3.24, 2.79, 18.9], [5.34, 5.65, 18.9], [1.29, 1.59, 20.66], [1.61, 4.45, 20.66], [0.01, 0.01, 20.92], [2.86, 2.86, 20.96], [4.46, 4.12, 21.21], [4.16, 1.29, 21.2], [2.88, 5.51, 22.87], [5.71, 2.75, 22.96], [2.44, 2.88, 23.06], [0.48, 0.04, 22.98], [4.27, 1.33, 24.45], [4.36, 4.26, 24.43], [3.06, 2.83, 25.16], [5.6, 11.3, 24.94], [1.54, 4.37, 25.64], [1.49, 1.39, 25.64], [2.77, 11.24, 6.95], [0.09, 8.39, 6.95], [2.56, 8.66, 6.78], [0.3, 5.81, 6.78], [4.04, 6.89, 8.58], [4.54, 9.75, 8.57], [2.87, 8.56, 8.79], [5.71, 5.71, 8.79], [1.67, 10.24, 9.07], [1.19, 7.38, 9.07], [2.84, 5.88, 10.85], [0.02, 8.74, 10.85], [3.23, 8.5, 10.82], [5.35, 11.35, 10.82], [1.24, 7.33, 12.56], [1.62, 10.19, 12.56], [0.0, 5.72, 12.84], [2.86, 8.58, 12.84], [4.48, 9.82, 13.12], [4.1, 6.96, 13.12], [2.89, 11.29, 14.86], [5.69, 8.43, 14.86], [2.48, 8.65, 14.86], [0.38, 5.79, 14.86], [4.1, 6.96, 16.6], [4.48, 9.82, 16.6], [2.86, 8.58, 16.88], [0.0, 5.72, 16.88], [1.62, 10.19, 17.16], [1.24, 7.33, 17.16], [2.83, 5.87, 18.9], [0.03, 8.73, 18.9], [3.24, 8.51, 18.9], [5.34, 11.37, 18.9], [1.25, 7.3, 20.6], [1.57, 10.17, 20.56], [0.0, 5.72, 20.93], [2.84, 8.59, 20.88], [4.43, 9.88, 21.14], [4.11, 6.98, 21.17], [2.9, 11.42, 22.88], [5.67, 8.45, 22.76], [2.33, 8.74, 22.81], [0.46, 5.79, 22.97], [4.15, 7.11, 24.25], [4.35, 9.87, 24.26], [2.91, 8.57, 24.7], [5.56, 5.82, 24.94], [1.58, 9.87, 25.51], [1.34, 7.4, 25.32], [3.21, 2.84, 43.81], [2.07, 0.94, 44.42], [0.76, 0.94, 42.45], [5.05, 2.84, 42.37], [3.6, 2.85, 40.45], [2.16, 0.94, 40.48], [0.75, 0.94, 38.57], [5.04, 2.84, 38.57], [3.61, 2.84, 36.66], [2.18, 0.94, 36.66], [0.75, 0.94, 34.75], [5.04, 2.84, 34.75], [3.61, 2.84, 32.85], [2.18, 0.94, 32.85], [0.73, 0.89, 30.98], [5.11, 2.84, 31.05], [3.63, 2.85, 29.26], [2.21, 1.0, 29.14], [0.8, 1.18, 27.29], [4.81, 2.86, 27.29], [3.21, 6.66, 43.81], [2.07, 4.75, 44.42], [0.76, 4.75, 42.45], [5.05, 6.66, 42.37], [3.6, 6.66, 40.45], [2.16, 4.75, 40.48], [0.75, 4.75, 38.57], [5.04, 6.66, 38.57], [3.61, 6.66, 36.66], [2.18, 4.75, 36.66], [0.75, 4.75, 34.75], [5.04, 6.66, 34.75], [3.61, 6.66, 32.85], [2.18, 4.75, 32.85], [0.73, 4.79, 30.98], [5.02, 6.69, 30.91], [3.57, 6.63, 28.98], [2.21, 4.7, 29.14], [0.81, 4.53, 27.28], [5.28, 6.57, 27.34], [3.21, 10.47, 43.81], [2.07, 8.56, 44.42], [0.76, 8.56, 42.45], [5.05, 10.47, 42.37], [3.6, 10.47, 40.45], [2.16, 8.57, 40.48], [0.75, 8.56, 38.57], [5.04, 10.47, 38.57], [3.61, 10.47, 36.66], [2.18, 8.56, 36.66], [0.75, 8.56, 34.75], [5.04, 10.47, 34.75], [3.61, 10.47, 32.85], [2.18, 8.56, 32.85], [0.8, 8.56, 30.83], [5.02, 10.44, 30.9], [3.56, 10.5, 28.98], [2.2, 8.56, 28.82], [0.84, 8.6, 26.73], [5.27, 10.58, 27.35]], "largest_force_eV_per_A": 0.072}, "run_times": ["structure search with the learned potential PET-MAD and D3 (160 atoms): 420 s on 16 vCPUs (AMD EPYC).", "r²SCAN+rVV10 potentials and edges of a bulk crystal in our DFT code, 2 runs (2 to 20 atoms): 12 to 15 s each on 16 vCPUs (AMD EPYC).", "HSE06 band edges of a bulk crystal in our DFT code (20 atoms): 12 s on 60 vCPUs (AMD EPYC).", "HSE06 band edges of a bulk crystal in our DFT code (2 atoms): 4 s on 16 vCPUs (AMD EPYC).", "r²SCAN+rVV10 relaxation of a slab in our DFT code, 5 runs (60 to 160 atoms): 19 to 667 s each on 16 vCPUs (Intel Xeon).", "r²SCAN+rVV10 single point of a slab in our DFT code, 5 runs (60 to 160 atoms): 36 to 255 s each on 16 vCPUs (AMD EPYC, Intel Xeon)."]}